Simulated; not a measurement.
{"property": "migration barrier, by several methods", "host": "InGaAs2", "host_structure": "ordered zinc-blende", "defect": "interstitial W", "charge": 2, "unpaired_electrons": 2, "definition": "The highest point of the lowest path that was found on which the guest can travel without end in at least one direction, counted from the defect's lowest form (a form is a relaxed local minimum), at a fixed charge and spin. As for diffusion in equilibrium, the path needn't pass through that form, though a guest that starts there has to get out of it first. The guest may take a host atom's site while that atom stays beside it (within 3.3 Å for the lowest form, unless the path has a lower one, and about 4.7 Å on the way, or 0.3 Å more in the larger cell). It leaves out the energy to form the defect, and any trapping at others. That path is r²SCAN's, for travel within the (0 0 1) plane. A rough first look in r²SCAN tried the charges +2, +1 and 0. This one was taken as the lowest of those over part of the gap. It needn't be the stable one at a given Fermi level.", "in_every_method": "The structures are r²SCAN's, in fixed supercells on the host's r²SCAN lattice, and the other methods' values are at those. A method shares the doubts of those that it builds on. There is no zero-point, thermal or spin–orbit term, and the two functionals have no added dispersion term. The number of unpaired electrons is held. A charged cell has a uniform background, and no correction, which would nearly cancel in a barrier.", "check_against_measurements": "The measured barriers were of guests and vacancies, mostly in silicon, all under 2.1 eV, and none of a halogen. RPA+ and CCSD(T) came no nearer than r²SCAN. The search can miss a lower form or path, which no later method would mend, and a measured barrier can include trapping or be along a harder direction.", "methods": [{"method": "r²SCAN", "program": "dft", "how": "Plane-wave PAW DFT, on the host's r²SCAN lattice, with the supercell fixed and all atoms free. Forms were relaxed from many starts and joined by climbing-image elastic bands, in r²SCAN at 420 eV, in 64 sites with 2×2×2 k-points. The search then went on from its low forms and hops in 144 sites with one mean-value k-point. In all it took 292 relaxations and 154 bands in r²SCAN. r²SCAN's barrier is from single points on the deciding structures, at 520 eV with 2×2×2 k-points. Those runs were made earlier, and aren't among the times below.", "known_error": "It missed 20 measured barriers in covalent semiconductors by 0.11 eV on average (at worst 0.75 too low).", "doubts": ["Some of these results are doubtful; see the notes after them."], "barrier_eV": 1.1, "notes_on_the_results": {"doubts": ["The search reached its limit of time before it had tried every likely hop, so a lower path is likelier than usual.", "If the spin changes on the way, to 4 unpaired electrons, the barrier in HSE06 could be as low as 0.90 eV. The crossing between the spins wasn't calculated. That was in the earlier runs, in which HSE06 also relaxed the structures."]}}, {"method": "HSE06", "program": "dft", "how": "r²SCAN's value, plus the change from r²SCAN to HSE06 in self-consistent single points, in 64 sites at 520 eV with 2×2×2 k-points.", "known_error": "It missed 20 measured barriers in covalent semiconductors by 0.14 eV on average (at worst 0.76 too low).", "barrier_eV": 1.05}, {"method": "RPA+ on r²SCAN's orbitals", "program": "dft", "how": "r²SCAN's value, plus the change from r²SCAN to exact exchange with random-phase correlation and a local short-range correction, evaluated once on r²SCAN's orbitals. That is for the whole cell of 64 sites at 500 eV, without the cores' correlation, at the one k-point (½, ½, 0).", "known_error": "It missed 19 measured barriers in covalent semiconductors by 0.11 eV on average (at worst 0.78 too low). Another k-point moved its change by up to 0.24 eV in a test with a small gap, and by 0.03 or less in four others.", "barrier_eV": 1.15, "each_run_with_its_scf": ["55.8 minutes on 60 vCPUs, with 37 GiB", "69.0 minutes on 60 vCPUs, with 36 GiB"]}, {"method": "RPA+ on HSE06's orbitals", "program": "dft", "how": "HSE06's value, plus the change from HSE06 to exact exchange with random-phase correlation and a local short-range correction, evaluated once on HSE06's orbitals. That is for the whole cell of 64 sites at 500 eV, without the cores' correlation, at the one k-point (½, ½, 0).", "known_error": "It missed 20 measured barriers in covalent semiconductors by 0.11 eV on average (at worst 0.77 too low). Other k-points moved its change by up to 0.05 eV in five hops in Si and Ge.", "doubts": ["Some of these results are doubtful; see the notes after them."], "barrier_eV": 1.13, "each_run_with_its_scf": ["44.8 minutes on 60 vCPUs, with 66 GiB", "91.2 minutes on 60 vCPUs, with 66 GiB"], "notes_on_the_results": {"doubts": ["The program warned of gap_may_close, as given below."]}}, {"method": "CCSD(T) embedded in RPA+", "program": "dft", "how": "The value in RPA+ on HSE06's orbitals, plus the change when coupled cluster with singles, doubles and perturbative triples replaces it for a region around the defect, in the same cell and at the same k-point. It keeps about 8 to 11 virtual natural orbitals for each occupied one, with an MP2 correction for more. The rest of the crystal stays in RPA+.", "known_error": "It missed 20 measured barriers in covalent semiconductors by 0.11 eV on average (at worst 0.73 too low). A larger region or more virtual orbitals moved it by up to 0.03 eV in five simple closed-shell hops.", "why_null": "It wasn't run, since a region of whole shells, with all the nearest neighbours of the atoms that change, would have over about 33 occupied orbitals, the limit that was set for these machines' memory.", "barrier_eV": null}], "warnings_in_those_runs": {"gap_may_close": "In an SCF for embedding: The band gap may be spurious or overestimated because this calculation uses exact exchange with too few k-points."}, "structures": {"about": "r²SCAN's places in the smaller cell, in Å, of the atoms near the change, at the minimum and then at the saddle, where like atoms are paired by nearness. The saddle needn't lie beside the minimum, so the arrows needn't show a single hop, and an atom's periodic image may be nearer to the guest than the place that is shown.", "unit_cell_ang": [[4.153, 0.0, 0.0], [0.0, 4.153, 0.0], [0.0, 0.0, 5.924]], "supercell_ang": [[0.0, 0.0, 11.847], [8.305, 8.305, 5.924], [-8.305, 8.305, -5.924]], "atoms": ["W 0.00 0.00 0.00 → -0.76 2.01 -0.65", "Ga 0.00 -2.15 -1.44 → 0.19 -0.21 0.13", "As 0.00 -2.00 1.49 → 0.02 -2.12 1.51", "As 0.00 2.14 1.35 → 0.06 2.49 1.62", "As 2.14 0.14 -1.31 → 2.16 0.09 -1.31", "As -2.14 0.14 -1.31 → -2.27 0.17 -1.44", "As -2.06 4.29 -1.33 → -2.06 4.18 -1.25", "Ga 0.00 -4.24 0.29 → 0.00 -4.09 0.03", "As -2.04 -3.97 -1.29 → -2.09 -4.03 -1.30", "As 2.04 -3.97 -1.29 → 2.05 -4.00 -1.34", "Ga 0.00 4.26 0.04 → 0.18 4.56 0.13", "In -2.35 -1.87 -3.04 → -2.05 -2.00 -2.95", "In 2.35 -1.87 -3.04 → 2.08 -1.96 -2.95", "In -2.08 2.24 -2.94 → -2.18 2.22 -3.23", "As 0.00 -1.92 -4.40 → 0.01 -1.93 -4.54"]}, "run_times": ["r²SCAN single point, in the DFT code, 2 runs (65 atoms): 90 s each on 16 vCPUs (AMD EPYC).", "HSE06 single point, in the DFT code, 2 runs (65 atoms): 671 to 746 s each on 16 vCPUs (AMD EPYC).", "RPA+ single point on r²SCAN's orbitals, in the DFT code, 2 runs (65 atoms): 3,351 to 4,141 s each on 60 vCPUs (AMD EPYC, Intel Xeon).", "RPA+ single point on HSE06's orbitals, in the DFT code, 2 runs (65 atoms): 2,686 to 5,470 s each on 60 vCPUs (AMD EPYC, Intel Xeon)."]}